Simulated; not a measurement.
{"formula": "CuGa8", "space_group": "I4/mmm", "property": "Bader charges", "method": {"name": "r²SCAN, with Bader's analysis of the density", "program": "our DFT code", "known_error": "In our tests on over 100 crystals, our DFT code's and VASP's mean charges of an element differed by 0.01 e in the median, and by about 0.3 e at most, in perchlorates, where our DFT code's match a calculation with all the electrons."}, "notes": ["A Bader charge is not an oxidation state: in a salt it's usually smaller, and in an alloy it also counts how the atoms share the space.", "Our own script averages the atoms' charges, and gives any maximum of the density on a bond between two like atoms of a non-metal or metalloid to those atoms.", "Electrons between the atoms, as in an electride, count as an atom's unless the density has a maximum there."], "structure": {"cell": {"a": 8.652, "c": 4.014}, "sites": [["Cu", "2a", 0, 0, 0], ["Ga", "8h", 0.3408, 0.3408, 0], ["Ga", "8i", 0.3252, 0, 0]], "relaxed_in": "r²SCAN", "starting_structure": "a guess, made by putting other elements into a known structure and scaling its cell"}, "values": {"mean_charges_e": {"Cu": -0.1, "Ga": 0.01}, "mean_basin_volumes_Å3": {"Cu": 14.3, "Ga": 17.0}}, "ground_state": {"method": "r²SCAN", "program": "our DFT code", "energy_above_hull_meV_per_atom": 161, "magnetic_order": "none"}, "run_times": {"this_property": ["Our DFT code, r²SCAN single point with Bader charges (9 atoms, 648 k-points): 20 s on 4 vCPUs (AMD EPYC)."]}}